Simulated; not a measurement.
{"series": "Wet etching by water, helped by H₂SO₄, with 3 further water molecules: Si–NHSiH₃, with NH₂ or OH on the centre", "what_changes": "the number of OH groups on the centre", "about": "These values are gathered from the members' own records, and the series may have further members that aren't given here. A pair of members is compared in the methods that have both. The methods disagree on it if two put it in opposite orders, each by more than any stated margin, and it's otherwise too close to tell if one is within that margin. Signs are counted likewise. A percentage is null where the mean size is within the margin. Agreement between methods doesn't show that they're right.", "quantities": [{"quantity": "the free-energy barrier at 25 °C, in kJ/mol, as the largest rise from the separate reactants, their complex or an intermediate", "methods_and_checks": ["Each cluster is a free molecule, whose name gives the bond that breaks after a dash, or as atoms 1 and 2 of its SMILES, and one step's rate isn't a film's etch rate. The functionals' values are def2-TZVPD single points by PySCF 2.15.1, in SMD water unless another continuum is named, on B3LYP-D4's structures, which a learned potential proposed, and with B3LYP-D4's vibrations. Any CCSD(T) is Psi4 1.11's DLPNO, with MP2's correction to the basis limit and ωB97M-V's solvation. The separate reactants are the cluster alone, and the etchant with its waters, each at 1 mol/L but for water, which is pure. Every method's barrier is along the path whose top is the lowest found by ωB97M-V, though it may start from a minimum beside that path, and every method's highest free energy is on that same path, which needn't be the lowest by the other methods. These calculations missed their check against measurements. ωB97M-V's barriers are 13 kJ/mol (17%) off on average for molecules in water, and order 49 of 53 clearly different pairs rightly, but its differences are about as far off as the measured ones are large. Against films' etch rates it's 27 kJ/mol (30%) off for Si, Ge and their compounds, and 44 (54%) too low for metals' oxides. It orders only 24 of 35 clear pairs of films rightly, and wrongly makes nitride faster than silica in dilute HF, and Ge slower than Si in H₂O₂.", "Water's own path also runs in such a bath, so a barrier above water's doesn't mean that this etchant slows the step.", "The etchant's parts start together, and the cost of bringing them together from a dilute bath is left out."]}, {"quantity": "the path's highest free energy above the separate reactants at 25 °C, in kJ/mol", "methods_and_checks": ["Each cluster is a free molecule, whose name gives the bond that breaks after a dash, or as atoms 1 and 2 of its SMILES, and one step's rate isn't a film's etch rate. The functionals' values are def2-TZVPD single points by PySCF 2.15.1, in SMD water unless another continuum is named, on B3LYP-D4's structures, which a learned potential proposed, and with B3LYP-D4's vibrations. Any CCSD(T) is Psi4 1.11's DLPNO, with MP2's correction to the basis limit and ωB97M-V's solvation. The separate reactants are the cluster alone, and the etchant with its waters, each at 1 mol/L but for water, which is pure. Every method's barrier is along the path whose top is the lowest found by ωB97M-V, though it may start from a minimum beside that path, and every method's highest free energy is on that same path, which needn't be the lowest by the other methods. These calculations missed their check against measurements. ωB97M-V's barriers are 13 kJ/mol (17%) off on average for molecules in water, and order 49 of 53 clearly different pairs rightly, but its differences are about as far off as the measured ones are large. Against films' etch rates it's 27 kJ/mol (30%) off for Si, Ge and their compounds, and 44 (54%) too low for metals' oxides. It orders only 24 of 35 clear pairs of films rightly, and wrongly makes nitride faster than silica in dilute HF, and Ge slower than Si in H₂O₂.", "Water's own path also runs in such a bath, so a barrier above water's doesn't mean that this etchant slows the step.", "The etchant's parts start together, and the cost of bringing them together from a dilute bath is left out."], "members": [{"member": "Si(NH₂)₃–NHSiH₃", "ωB97M-V": -32.2, "PBE0-D3(BJ)": -30.9, "r²SCAN-D4": -29.7, "LC-ωPBE-D3(BJ)": -37.7, "ωB97M-V in C-PCM": -30.5}, {"member": "Si(NH₂)₂(OH)–NHSiH₃", "ωB97M-V": -20.7, "PBE0-D3(BJ)": -21.3, "r²SCAN-D4": -22.1, "LC-ωPBE-D3(BJ)": -24.2, "ωB97M-V in C-PCM": -22.4}, {"member": "Si(OH)₃–NHSiH₃", "ωB97M-V": 28.2, "PBE0-D3(BJ)": 27.2, "r²SCAN-D4": 20.5, "LC-ωPBE-D3(BJ)": 28.3, "ωB97M-V in C-PCM": 22.2}], "agreement": {"margin": 4.0, "all methods": {"on_each_member's_sign": {"agree": 3, "disagree": 0}, "on_each_pair's_order": {"agree": 3, "disagree": 0}}, "PBE0-D3(BJ) against ωB97M-V": {"on_each_member's_sign": {"agree": 3, "disagree": 0}, "on_each_pair's_order": {"agree": 3, "disagree": 0}, "mean_difference": -0.1, "mean_absolute_difference_as_percent_of_the_mean_size": 3.6, "mean_absolute_difference_in_changes_between_members_as_percent_of_their_mean_size": 3.8}, "r²SCAN-D4 against ωB97M-V": {"on_each_member's_sign": {"agree": 3, "disagree": 0}, "on_each_pair's_order": {"agree": 3, "disagree": 0}, "mean_difference": -2.2, "mean_absolute_difference_as_percent_of_the_mean_size": 14.3, "mean_absolute_difference_in_changes_between_members_as_percent_of_their_mean_size": 16.9}, "LC-ωPBE-D3(BJ) against ωB97M-V": {"on_each_member's_sign": {"agree": 3, "disagree": 0}, "on_each_pair's_order": {"agree": 3, "disagree": 0}, "mean_difference": -2.97, "mean_absolute_difference_as_percent_of_the_mean_size": 11.2, "mean_absolute_difference_in_changes_between_members_as_percent_of_their_mean_size": 9.3}, "ωB97M-V in C-PCM against ωB97M-V": {"on_each_member's_sign": {"agree": 3, "disagree": 0}, "on_each_pair's_order": {"agree": 3, "disagree": 0}, "mean_difference": -2.0, "mean_absolute_difference_as_percent_of_the_mean_size": 11.6, "mean_absolute_difference_in_changes_between_members_as_percent_of_their_mean_size": 12.7}}}]}